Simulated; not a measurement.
{"property": "local vibrational modes of a defect", "host": "polar orthorhombic HfO₂", "formula": "HfO2", "defect": "C on a site of O paired with La on a site of Hf", "symbol": "C_O–La_Hf", "charge": "-1", "space_group_of_the_host": "Pca2_1", "series": ["Local modes of C on a site of O paired with another defect, in polar orthorhombic HfO₂", "Local modes of C_O–La_Hf in polar orthorhombic HfO₂, by charge", "Local modes of C_O–La_Hf(-1) across hosts"], "method": "Every value is calculated by DFT, and not measured, in the plane-wave PAW program VASP 6.6.1, and is in the meta-GGA r²SCAN unless it's under another method's name. The cell has 96 sites, on the lattice of r²SCAN in our DFT code, with one mean-value k-point, a cutoff of 500 eV and the PAW files C_GW_new, Hf_sv_GW, La_GW and O_GW_new. Its charge has a uniform background, and its forces no correction for that. Each run began with a rough one in PBEsol, from neutral atoms, whose mismatch in charge can set off a BRMIX warning there. The form and spin that it starts from were the lowest at this charge in HSE06, in a search of many sites, shapes and spins in our DFT code, on an earlier build, in which this charge is stable for some Fermi levels. That leaves out states whose carrier spreads into the host's bands. Such a search misses a lower form in about 4% of cases. r²SCAN relaxed that start, and moved the light atom (C#1) by ±0.02 Å along three axes. The other force constants began as the perfect supercell's in r²SCAN, with guessed springs for new bonds. Those that a local mode needs were then calculated, by further moves along it, until at least 95% of it lay along calculated moves. That analysis is by our own code. To compare methods, the screened hybrid HSE06 and the GGAs PBEsol and RPBE were each set to relax the defect in that cell, and to move it there along the highest of those modes, up to three (only the highest of a degenerate set), allowing for a small change in their shape. All keep that one lattice. Each method's own would change its values. There is no dispersion term, spin–orbit coupling, temperature or zero-point expansion of the lattice.", "lab_check": "For modes of heavier atoms, r²SCAN passed a check against 45 measured lines in semiconductors, with none in an oxide. It found no mode for one. Its harmonic values of the rest were 2.0% off on average and 9% at worst, and its changes between defects in one host were 8% off, with the right sign in 269 of the 270 that were over 3%. HSE06 was about 2% off, and PBEsol and RPBE 3 to 4% too low. Over both H and heavier atoms, 45 isotope shifts were 4.6% off. Most of the measured lines were read in abstracts, reviews and tables, and no mode in a gap of the host's bands was among them.", "known_error": "In 95 defects in oxides, nitrides and other crystals with wide gaps, a cell of about twice this size changed local modes by 0.5% on average and 2.6% at most, but for one that relaxed otherwise. A 2×2×2 k-mesh changed those of about 120 defects by 0.2% on average and 3% at most. Harder PAW files at 950 eV changed 115 defects' modes by 0.5% on average and 7% at most. Moving every atom changed three defects' by at most 0.2%. A mode near a band's edge can count as local in one cell and not in another, and one can be missed if it's weakly localised, above all in a gap, or if it lies mostly on a displaced neighbour. Under 1,000 cm⁻¹ HSE06's values, which come from its forces, are now and then rough. ", "definitions": "A local mode here lies outside the perfect crystal's phonon bands (over 1% above their top, or in a gap and 2.5% clear of them), and has at least 30% of its kinetic energy on the light atoms and their neighbours. The defect's other atoms may have modes of their own, which are given apart, and only where they were calculated and lie over 2% above the bands. The point group is that of the atoms within about 3 Å of the defect, to 0.05 Å. Modes that it makes degenerate are given as one, at their mean, since the cell's shape and its k-points can split them, and can lower the point group too. Wavenumbers are harmonic unless they're called anharmonic, and are for each element's commonest isotope. Whether a mode shows in infrared absorption or Raman scattering isn't calculated. A light atom's force constants and own wavenumbers are with every other atom held, along its three principal axes, and aren't lines of a spectrum. Its quartiles are those of the wavenumbers among which its kinetic energy along that axis is shared once all atoms move. Inside the host's bands these are rough, since they rest mostly on the perfect crystal's force constants, and are no sharp lines. A small v is a vacancy.", "notes": ["In the run with a net spin of 2 μB the energy stopped changing before the density was self-consistent, so that energy is rough."], "structure_in_r²SCAN": {"shape": "One C lies 0.72 Å from a 4-fold site of O, with 1 O at 1.58 Å, 3 Hf at 2.11 to 2.34 Å and 1 La at 2.45 Å. One La lies on a 7-fold site of Hf, with 7 O at 2.27 to 2.81 Å and 1 C at 2.45 Å. Those two atoms are 2.45 Å apart.", "point_group": "C1", "atoms_Å": {"C#1": "0.000 0.000 0.000", "O#2": "0.546 1.399 0.491", "Hf#3": "-1.487 0.794 1.268", "Hf#4": "1.181 0.715 -1.604", "Hf#5": "1.403 -1.541 1.074", "La#6": "-1.376 -1.596 -1.249"}, "largest_force_left_eV/Å": 0.004}, "electrons_in_r²SCAN": {"net_spin_μB": 0, "least_gap_within_one_spin_at_the_k_point_eV": 2.88, "energies_of_other_net_spins_above_it_unrelaxed_eV": {"2 μB": 2.54}}, "top_of_the_host's_phonon_bands_in_r²SCAN": "786 cm⁻¹, from the force constants of a perfect cell of 144 sites. Those lack the long-range field of the longest longitudinal optical waves, which may lie higher, or in a gap. Without that field a gap among the optical bands can also close, and a mode in it then isn't listed.", "local_modes": [{"r²SCAN_wavenumber_cm⁻¹": 879, "degeneracy": 1, "lies": "12% above the host's phonon bands", "motion": "C#1 moves to and fro between Hf#3 and Hf#4, lengthening one distance as it shortens the other: an asymmetric stretch.", "shares_of_its_kinetic_energy": {"C#1": 0.87}, "moves_for_a_longest_of_1": {"C#1": "-0.68 0.01 0.74"}, "changes_of_bonds_with_those_moves": {"C#1–Hf#3": -0.95, "C#1–Hf#4": 0.96}, "isotopes_in_r²SCAN": [{"change": "¹³C in place of ¹²C at C#1", "wavenumber_cm⁻¹": 850, "shift_cm⁻¹": -29.8}], "by_method_cm⁻¹": {"r²SCAN": 879, "HSE06": 882, "PBEsol": 859, "RPBE": 870}, "methods'_range_as_%_of_their_mean": 2.7}], "light_atoms_in_r²SCAN": [{"atom": "C#1", "neighbours_Å": {"O#2": 1.58, "Hf#3": 2.109, "Hf#4": 2.116, "Hf#5": 2.345, "La#6": 2.449}, "principal_axes": [{"axis": "-0.68 0.02 0.73", "force_constant_eV/Å²": 31.6, "own_wavenumber_cm⁻¹": 846, "quartiles_cm⁻¹": [880, 880, 880]}, {"axis": "0.30 0.92 0.25", "force_constant_eV/Å²": 15.0, "own_wavenumber_cm⁻¹": 583, "quartiles_cm⁻¹": [450, 580, 720]}, {"axis": "-0.67 0.39 -0.63", "force_constant_eV/Å²": 12.2, "own_wavenumber_cm⁻¹": 525, "quartiles_cm⁻¹": [470, 540, 590]}]}], "bonds_by_method_Å": {"C#1–O#2": {"r²SCAN": 1.58, "HSE06": 1.56, "PBEsol": 1.553, "RPBE": 1.582}}, "host_crystal": {"primitive_cell_Å": ["0.0000 5.0301 0.0000", "0.0000 0.0000 5.0588", "5.2461 0.0000 0.0000"], "supercell_matrices": {"96 sites": [[0, 0, 2], [1, 2, 0], [-2, 0, 1]]}}, "run_times": ["r²SCAN relaxation, force constants and local modes, in VASP, in the small cell (96 atoms): 7,035 s on 16 vCPUs (Intel Xeon).", "HSE06 relaxation and displacements, in VASP, in the small cell (96 atoms): 7,643 s on 32 vCPUs (AMD EPYC).", "PBEsol relaxation and displacements, in VASP, in the small cell (96 atoms): 1,004 s on 16 vCPUs (Intel Xeon).", "RPBE relaxation and displacements, in VASP, in the small cell (96 atoms): 932 s on 16 vCPUs (Intel Xeon).", "r²SCAN single point at another spin, in VASP, in the small cell (96 atoms): 244 s on 32 vCPUs (AMD EPYC)."]}